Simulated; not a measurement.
{"property": "nucleation of a metal on a surface: a small cluster", "metal": "Ti", "atoms": 3, "substrate": "bare wurtzite ZnO(10-10)", "series": ["Ti clusters on bare wurtzite ZnO(10-10), by the number of atoms", "Clusters of 3 atoms on bare wurtzite ZnO(10-10), by the metal", "Clusters of 3 Ti atoms, by the substrate"], "slab": "The slab was cut from the bulk crystal, with 4 bilayers, of which the lowest 2 are held. Its back is bare and relaxed. Its cell has 128 atoms.", "method": "Plane-wave PAW DFT, with a dipole correction, a 2×2 k-mesh shifted off Γ and 0.03 eV of Gaussian smearing, from which the energies are extrapolated to none. r²SCAN+rVV10 (cutoff 570 eV) chose the structures. PBEsol (510 eV) and rev-vdW-DF2 (510 eV) relaxed those again wherever they give a value, with no wider search. All are on r²SCAN+rVV10's lattice. In the DFT code each final energy had a search for lower electronic states with collinear spins, which doesn't try every magnetic order. There is no spin–orbit, zero-point or thermal term, and no vibrations were calculated. The free atom is in each method's lowest state, which needn't be the real atom's.", "search": "The learned potentials PET-MAD-S v1.6.0 and PET-OMat-S v1.0.0 (with D3) and a third one relaxed 594 random, grown and altered starts, some of them as deep as the lone adatom, and any that split or came within 4.3 Å of its periodic image was dropped. r²SCAN+rVV10 at 450 eV on a 1×1 k-mesh shifted off Γ began to relax 16 of their low structures, and went on with 4, of which 2 had the full settings. A potential also chose some of the relaxations' steps, but every structure here ends on DFT's own forces (at most 0.06 eV/Å, or 0.08 in the other relaxed methods). HSE06+D3(BJ)'s values for the lowest cluster of 2 are from another structure, which another search had chosen, and which is 0.18 eV lower in that method. The lone adatom was relaxed from a structure that another search had found. In PBEsol the lone adatom is a lower one, at another site or spin than the one that is printed, from a separate search for its diffusion in the same cell. The clusters had no such search, so that is left out of the agreement on the binding's sign.", "definitions": "On the learned potentials most of this metal's clusters break bonds of this surface, so flat and heaped ones aren't compared. The energies are of the lowest structure that was met by relaxing clusters onto the surface, and include any reaction, so the binding against free atoms is only a lower bound. A positive binding is a gain.", "known_errors": "This method missed our own marks against measurements. In r²SCAN+rVV10, dimers' binding on metals had a median error of 47% (0.09 eV; always guessing the measured median gives 34%), too strong in 6 of 14, with the right sign in 10 of 11 changes over 0.1 eV. Lone atoms' binding, nearly all on metals, had a median error of 26% (0.53 eV; always guessing the measured median gives 15%), too strong in 21 of 26, with the right sign in 48 of 62 changes over 0.1 eV. Whether the flat cluster of six is the lower gave the observed wetting in 50 of 59 pairs, and wrongly said 'wets' in 9 and 'does not wet' in 0, while guessing that metals alone are wetted gets 50. No nitride, silica or passivated face was among these. A search of twice the effort from another seed, on 5 random pairs of this sort, ended over 0.1 eV lower for 3 of 10 structures and as much higher for 1 (by at most 0.6 eV, or 4% of that one's binding against free atoms).", "doubts": ["Some of these results are doubtful; see the notes after them."], "energies_eV": {"binding per atom, against lone adatoms": {"r²SCAN+rVV10": 0.05, "PBEsol": -0.33, "rev-vdW-DF2": -0.22}, "energy per atom over the bulk metal": {"r²SCAN+rVV10": -2.39, "PBEsol": -2.43, "rev-vdW-DF2": -2.73}, "binding per atom, against free atoms": {"r²SCAN+rVV10": 7.27, "PBEsol": 8.26, "rev-vdW-DF2": 8.12}}, "agreement_on_the_sign": {"binding per atom, against lone adatoms": "the methods disagree"}, "structures_in_r²SCAN+rVV10": {"surface_cell_ang": [[12.9, 0.0], [0.0, 10.39]], "lowest": {"shape": "a line", "distances_between_neighbours_ang": [3.25, 3.26], "each_atom's_nearest_in_the_slab_ang": ["O 1.70, O 1.87, O 1.89, O 1.89", "O 1.79, O 1.81, O 1.85, O 1.88", "O 1.79, O 1.81, O 1.84, O 1.87"], "heights_over_the_clean_slab's_highest_atom_but_H_ang": [-0.94, -0.94, -0.89], "slab_bonds_parted": {"O–Zn": 25}, "largest_move_of_a_slab_atom_but_H_ang": 6.32, "bader_charge_e": 6.67, "atoms'_Hirshfeld_moments_muB": [0.0, 0.0, 0.0], "moment_of_the_cell_muB": 0.0, "highest_filled_and_lowest_empty_level_on_the_mesh_from_the_vacuum_eV": [-3.74, -3.22], "binding_within_the_cluster_lifted_off_and_frozen_eV": 1.85, "binding_of_that_frozen_cluster_to_the_slab_eV": 19.95, "distance_to_its_periodic_image_ang": 6.4, "atoms_from_its_middle_ang": ["Ti 0.00 -0.04 -0.02", "Ti 3.26 0.00 -0.01", "Ti -3.26 0.04 0.03"], "nearest_slab_atoms_ang": ["O 0.03 1.65 -0.19", "O -3.41 1.82 -0.08", "O 4.75 -0.57 0.80", "O 3.35 1.80 -0.11", "O -4.75 -0.61 0.83", "O -1.66 -0.53 0.75", "O 1.65 -0.60 0.67", "O -3.22 -0.56 -1.74", "O 3.24 -0.53 -1.82", "O -0.01 -0.58 -1.83", "O -0.08 -3.03 -0.06", "O 3.30 -3.05 -0.08", "Zn -4.85 -2.57 0.67", "O -3.12 -3.09 0.16", "Zn 6.44 0.04 0.06", "Zn 3.25 -2.58 -1.94", "Zn -0.01 -2.63 -1.93", "Zn 4.70 -2.56 1.32", "Zn 1.60 0.08 -2.83", "Zn 4.82 2.78 0.59", "Zn -1.63 0.08 -2.83", "Zn 4.92 0.07 -2.81", "Zn -4.87 0.05 -2.80", "Zn -3.19 -2.65 -1.80", "Zn -0.01 2.67 -1.84", "Zn -1.51 -2.64 1.30", "Zn 3.20 2.66 -1.95", "Zn -3.20 2.71 -1.91", "Zn -4.83 2.91 0.60", "Zn 1.61 -2.88 0.88"]}}, "lone_adatom": {"binding_against_the_free_atom_eV": {"r²SCAN+rVV10": 7.22, "PBEsol": 8.59, "rev-vdW-DF2": 8.33}, "in_r²SCAN+rVV10": {"each_atom's_nearest_in_the_slab_ang": ["O 1.80, O 1.81, O 1.86, O 1.86"], "heights_over_the_clean_slab's_highest_atom_but_H_ang": [-0.9], "slab_bonds_parted": {"O–Zn": 6}, "largest_move_of_a_slab_atom_but_H_ang": 3.29, "bader_charge_e": 2.21, "atoms'_Hirshfeld_moments_muB": [0.0], "moment_of_the_cell_muB": 0.0, "highest_filled_and_lowest_empty_level_on_the_mesh_from_the_vacuum_eV": [-3.83, -3.12]}}, "free_atom's_unpaired_electrons": {"r²SCAN+rVV10": 4.0, "PBEsol": 4.0, "rev-vdW-DF2": 3.5, "HSE06+D3(BJ)": 2.0}, "bulk_metal_cohesive_energy_eV": {"r²SCAN+rVV10": 4.88, "PBEsol": 5.82, "rev-vdW-DF2": 5.38}, "clean_slab_in_r²SCAN+rVV10": {"band_edges_from_the_vacuum_on_a_2x2_mesh_through_Gamma_eV": [-5.91, -4.65]}, "other_runs": "Those of the lone adatom, the clean slab and the other references are in this pair's record of two atoms, and each smaller cluster's in its own.", "notes_on_the_results": {"doubts": ["Under the lone adatom, a slab atom over 4.5 Å away moved by 3.0 Å, so its energy may include a change of the surface itself.", "The lone adatom lies 0.9 Å below the slab's highest atom but H, and so in the surface or a hollow of it.", "Under the lowest cluster of 2, a slab atom over 4.5 Å away moved by 5.3 Å, so its energy may include a change of the surface itself.", "An atom of the lowest cluster of 2 lies 0.9 Å below the slab's highest atom but H, and so in the surface or a hollow of it.", "Under the lowest cluster, a slab atom over 4.5 Å away moved by 6.3 Å, so its energy may include a change of the surface itself.", "An atom of the lowest cluster lies 0.9 Å below the slab's highest atom but H, and so in the surface or a hollow of it.", "On the learned potentials, bonds of the slab parted under 72% of the clusters of four that were let down on it. Such structures are many, so a lower one may well have been missed, for the lone adatom too.", "The program questioned the state or energy of the lone adatom in HSE06+D3(BJ) (gap_may_close) and the lowest cluster of 2 in HSE06+D3(BJ) (gap_may_close)."]}, "run_times": ["relaxations with a learned potential, and not DFT, 2 runs (131 atoms): 18 to 22 s each on one shared H100.", "search for a cluster's structures on the learned potential PET-MAD-S v1.6.0 (131 atoms): 2,230 s on 8 vCPUs (AMD EPYC).", "search for a cluster's structures on the learned potential PET-OMat-S v1.0.0 (131 atoms): 1,538 s on 8 vCPUs (AMD EPYC).", "r²SCAN+rVV10 points of a first look at a cluster, in the DFT code, 3 runs (131 atoms): 175 to 551 s each on 8 vCPUs (AMD EPYC, AMD EPYC 9755, Intel Xeon).", "r²SCAN+rVV10 points of a first look at a cluster (first steps chosen on PET-OMat-S v1.0.0, corrected to them), in the DFT code, 2 runs (131 atoms): 207 to 466 s each on 8 vCPUs (AMD EPYC 9755, Intel Xeon).", "r²SCAN+rVV10 points of a first look at a cluster (first steps chosen on PET-MAD-S v1.6.0, corrected to them), in the DFT code, 3 runs (131 atoms): 233 to 305 s each on 8 vCPUs (AMD EPYC, AMD EPYC 9755).", "r²SCAN+rVV10 points that relax a cluster (first steps chosen on PET-OMat-S v1.0.0, corrected to them), in the DFT code, 2 runs (131 atoms): 245 to 485 s each on 8 vCPUs (AMD EPYC 9755, Intel Xeon).", "r²SCAN+rVV10 points that relax a cluster, with the search for lower states (first steps chosen on PET-OMat-S v1.0.0, corrected to them), in the DFT code (131 atoms): 998 s on 16 vCPUs (AMD EPYC).", "search for a cluster's structures at the lone adatom's depth, on the learned potential PET-MAD-S v1.6.0, 2 runs (131 atoms): 246 to 520 s each on 16 vCPUs (AMD EPYC, Intel Xeon).", "search for a cluster's structures at the lone adatom's depth, on the learned potential PET-OMat-S v1.0.0, 2 runs (131 atoms): 265 to 288 s each on 16 vCPUs (AMD EPYC).", "r²SCAN+rVV10 points of a first look at a cluster (first steps chosen on PET-MAD-S v1.6.0, corrected to them), in the DFT code, 4 runs (131 atoms): 25 to 42 s each on one H100.", "r²SCAN+rVV10 points of a first look at a cluster (first steps chosen on PET-OMat-S v1.0.0, corrected to them), in the DFT code, 4 runs (131 atoms): 20 to 31 s each on one H100.", "r²SCAN+rVV10 points that relax a cluster (first steps chosen on PET-OMat-S v1.0.0, corrected to them), in the DFT code, 2 runs (131 atoms): 31 to 33 s each on one H100.", "r²SCAN+rVV10 points that relax a cluster, with the search for lower states (first steps chosen on PET-OMat-S v1.0.0, corrected to them), in the DFT code (131 atoms): 45 s on one H100.", "PBEsol points that relax a cluster, with the search for lower states (first steps chosen on PET-OMat-S v1.0.0, corrected to them), in the DFT code (131 atoms): 28 s on one H100.", "rev-vdW-DF2 points that relax a cluster, with the search for lower states (first steps chosen on PET-OMat-S v1.0.0, corrected to them), in the DFT code (131 atoms): 33 s on one H100.", "r²SCAN+rVV10 single points of a cluster lifted off its slab, with the search for lower states, in the DFT code (3 atoms): 46 s on one H100."]}